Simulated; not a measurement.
{"material": "Fd-3m Lu₂Ti₂O₇(100) on I-42m Ag₂BaGeS₄(001)", "family": "junctions of semiconductors and insulators", "design": {"substrate": "Ag2BaGeS4", "film": "Lu2Ti2O7", "fit": 1}, "method": "One abrupt interface between two stoichiometric slabs in vacuum, at 0 K, with the film strained to the substrate. Indices are on the axes of each space group's standard setting. Each crystal was relaxed beforehand in r²SCAN+rVV10 in VASP. The learned potential PET-MAD ranked its faces and endings, and with D3 chose the arrangement, and but for magnetic metals and some other magnets set the film's thinning and inner displacements and each slab's far face, which DFT holds as they are. r²SCAN+rVV10 in our DFT code (PAW, 480 eV, dipole correction) relaxed up to 6 Å on each side of the interface, and the same atoms of each slab alone, for up to three pairs of endings. The values are those of the pair with the highest work of separation less the cost of its two cuts, which is the potential's less what the bare slabs gain in DFT. Band edges are those of the unstrained bulk crystals in HSE06, plus any spin–orbit shift from r²SCAN in VASP, lined up by the atoms' potentials in each slab's middle, and followed to the interface along any field there.", "check_against_measurements": {"summary": "The valence offsets were compared with published measurements on 103 pairs, whatever face was measured, and the conduction offsets on 40, many of them derived from measured gaps. They were 0.91 and 0.93 eV off (root mean square). Half of the valence offsets were within 0.38 eV, but 19 missed by over 1 eV, and the worst by 3.9 eV. Sorted afterwards, those with a face that is said to be made neutral by a partly filled plane, or with a warning of a field, did no better than predicting no change, and those with a gap of over 6 eV were about 1.2 eV off. The work and the dipole are unchecked. About a fifth of the library was added after this comparison: most of its magnets, ordered alloys and semimetals, every crystal of over 24 atoms, and those with Pr, Nd or a noble gas.", "properties": {"valence offset": {"bar": "missed, with a mean error in a change of 0.92 eV, against a bar of 0.35 and 1.76 for predicting no change", "least_change_taken_as_resolved": "0.95 eV"}, "conduction offset": {"bar": "missed, with a mean error in a change of 0.70 eV, against a bar of 0.35 and 1.42 for predicting no change", "least_change_taken_as_resolved": "0.95 eV"}}}, "known_limit": "Where our DFT code holds a lanthanide's 4f shell in the core, it uses pslibrary's PAW files with an added f projector. That projector was set by agreement with VASP, so a repeat in VASP isn't wholly independent. Our DFT code often warns that a k-mesh, which is shifted off Γ, lacks the crystal's symmetry. For 107 bulk crystals with that warning, the HSE06 gaps were within 0.1 eV of VASP's. Its effect on the slabs is untested.", "warnings": ["The 4f electrons of Lu are held in the core, as for a trivalent atom, by pslibrary's PAW files with an added f projector that was set by agreement with VASP.", "Nothing tests how far the two crystals would react in time, or whether this interface could be grown. Other faces, endings or oxygen contents can give very different values."], "caution": "Some of these results are doubtful; see the notes after them.", "substrate": {"formula": "Ag2BaGeS4", "space_group": "I-42m", "lattice_lengths_A": [6.813, 6.813, 8.001], "face": "(001)", "cells_in_the_ending": 1, "outer_planes_before_relaxing": "Ag, S₂ at 0.7 Å, BaGe at 2.0 Å (the cut goes through a plane of Ag₂, and leaves it partly filled, with Ag)", "on_the_relaxed_bare_face": "each element's outermost atom lies at a depth of 0.0 Å for S, 0.1 Å for Ag, 1.2 Å for Ge and 1.4 Å for Ba", "hse06_gap_eV": 1.63, "r2scan_rvv10_gap_without_spin_orbit_coupling_eV": 0.98, "spin_orbit_coupling_included": true, "bare_ionisation_energy_eV": 5.38, "bare_electron_affinity_eV": 3.75}, "film": {"formula": "Lu2Ti2O7", "space_group": "Fd-3m", "lattice_lengths_A": [9.937, 9.937, 9.937], "face": "(100)", "cells_in_the_ending": 1, "outer_planes_before_relaxing": "O, LuTi at 1.2 Å, O at 2.1 Å, O₄ at 2.5 Å (the cut goes through a plane of O₅, and leaves it partly filled, with O)", "on_the_relaxed_bare_face": "each element's outermost atom lies at a depth of 0.0 Å for O, 1.1 Å for Ti and 1.3 Å for Lu", "note": "The lattice lengths are the unstrained crystal's, and the bare levels the strained film's.", "hse06_gap_eV": 4.27, "r2scan_rvv10_gap_without_spin_orbit_coupling_eV": 3.05, "spin_orbit_coupling_included": true, "bare_ionisation_energy_eV": 7.2, "bare_electron_affinity_eV": 2.93}, "fit": "1 cell of Lu₂Ti₂O₇(100) on 1 of Ag₂BaGeS₄(001), with [01-1] along [010], in 46.4 Å² and 136 atoms; the film is strained by −3.0% and −3.0% in the plane and +2.2% along its normal", "values": {"valence_offset_eV": -2.09, "conduction_offset_eV": 0.55, "work_of_separation_J_per_m2": 0.99, "shortest_distance_across_A": 2.16, "interface_dipole_eV": -0.26, "alignment": "straddling (type I), with the lower conduction edge in Ag₂BaGeS₄ and the higher valence edge in Ag₂BaGeS₄"}, "standard_errors": {}, "definitions": {"valence_offset_eV": "The film's valence edge less the substrate's.", "conduction_offset_eV": "The film's conduction edge less the substrate's.", "work_of_separation_J_per_m2": "The energy to part the interface into two relaxed slabs, with the film still strained.", "shortest_distance_across_A": "The shortest distance between an atom of the substrate and one of the film.", "interface_dipole_eV": "How far joining raises the film's levels against the substrate's, from where a common vacuum level puts them."}, "search": ["the learned potential PET-MAD, with D3's dispersion, relaxed 64 placings of 2 pairs of endings, and has a work of separation of 1.01 J/m² for this one", "Ag₂BaGeS₄ ends, before relaxing and in one cell of its face, in Ag, S₂ at 0.7 Å, BaGe at 2.0 Å (the cut goes through a plane of Ag₂, and leaves it partly filled, with Ag)", "Lu₂Ti₂O₇ ends, before relaxing and in one cell of its face, in O, LuTi at 1.2 Å, O at 2.1 Å, O₄ at 2.5 Å (the cut goes through a plane of O₅, and leaves it partly filled, with O)"], "other_endings": ["in the same DFT with Lu₂Ti₂O₇ ending in O₂, LuTi at 1.2 Å, O at 2.1 Å, O₃ at 2.5 Å (the cut goes through a plane of O₅, and leaves it partly filled, with O₂), which ranks 0.12 J/m² behind: valence offset −3.45 eV, conduction offset −0.81 eV, dipole +0.55 eV and work of separation 0.86 J/m², with a bare ionisation energy of 9.37 eV for Lu₂Ti₂O₇ and O–Ba nearest across (its joined cell's furthest atom, of O, moved 1.33 Å; less sure, for charge in r²SCAN's own bands, a rearranged joined cell and a rearranged bare slab)"], "bonding": "shortest distance across 2.16 Å (O–Ag, the film's atom first); contacts within 1.17 times their covalent radii and 0.7 Å of both atoms' shortest: O–Ag 2.2 per nm² at 2.16 Å, O–Ba 2.2 per nm² at 2.51 Å, Ti–S 2.2 per nm² at 2.61 Å, Lu–S 4.3 per nm² at 2.78–2.87 Å, Lu–Ge 2.2 per nm² at 3.46 Å", "structure": {"cell_A": [[6.813, 0.0, 0.0], [0.0, 6.813, 0.0], [0.0, 0.0, 60.48]], "symbols": "Ag S S Ba Ge S S Ag Ag S S Ba Ge S S Ag Ag S S Ba Ge S S Ag Ag S S Ba Ge S S Ag Ag S S Ba Ge S S Ag Ag S S Ba Ge S S Ag O Lu Ti O O O O O O Lu Lu Ti Ti O O O O O O O Lu Lu Ti Ti O O O O O O O Lu Lu Ti Ti O O O O O O O Lu Lu Ti Ti O O O O O O O Lu Lu Ti Ti O O O O O O O Lu Lu Ti Ti O O O O O O O Lu Lu Ti Ti O O O O O O Lu Ti O", "substrate_atoms": 48, "positions_from_the_learned_potential_A": [[6.8, 3.42, 7.5], [5.54, 5.43, 7.4], [1.26, 1.41, 7.42], [3.41, 3.41, 8.84], [6.81, 0.01, 8.58], [5.5, 1.25, 9.91], [1.31, 5.57, 9.9], [3.4, 0.0, 10.71], [6.81, 3.41, 10.6], [2.09, 2.12, 11.49], [4.72, 4.7, 11.49], [0.0, 0.0, 12.72], [3.41, 3.41, 12.72], [2.11, 4.7, 13.97], [4.7, 2.11, 13.97], [0.0, 3.41, 14.72], [3.41, 0.0, 14.72], [5.52, 5.52, 15.47], [1.29, 1.29, 15.47], [3.41, 3.41, 16.72], [0.0, 0.0, 16.72], [5.52, 1.29, 17.97], [1.29, 5.52, 17.97], [3.41, 0.0, 18.72], [0.0, 3.41, 18.72], [2.11, 2.11, 19.47], [4.7, 4.7, 19.47], [0.0, 0.0, 20.72], [3.41, 3.41, 20.72], [2.11, 4.7, 21.97], [4.7, 2.11, 21.97], [0.0, 3.41, 22.72], [3.41, 0.0, 22.72], [5.52, 5.52, 23.47], [1.29, 1.29, 23.47], [3.41, 3.41, 24.72], [0.0, 0.0, 24.72], [5.47, 1.25, 25.96], [1.28, 5.49, 25.96], [3.44, 6.68, 26.72], [6.72, 3.44, 26.74], [2.06, 2.1, 27.26], [4.7, 4.61, 27.74], [0.01, 0.12, 28.76], [3.26, 3.25, 28.73], [1.78, 4.43, 29.9], [4.02, 1.54, 29.96], [2.43, 5.93, 31.59], [4.68, 5.77, 53.08], [2.97, 5.89, 51.74], [6.02, 5.54, 51.93], [6.47, 3.9, 51.32], [2.82, 4.01, 50.84], [0.8, 6.45, 51.52], [5.79, 1.45, 50.4], [4.87, 5.71, 50.51], [2.89, 0.71, 50.39], [4.73, 3.44, 50.03], [1.14, 3.9, 49.56], [0.64, 0.56, 49.68], [4.42, 0.48, 49.39], [6.14, 0.36, 48.28], [6.04, 3.89, 48.38], [1.27, 1.92, 48.64], [3.93, 6.01, 48.14], [4.03, 2.02, 48.33], [1.32, 5.9, 48.74], [2.33, 3.9, 47.63], [5.87, 2.21, 46.99], [5.74, 5.5, 46.95], [2.43, 5.65, 47.07], [2.49, 2.18, 47.04], [2.4, 0.48, 46.15], [5.81, 0.48, 45.75], [3.81, 2.46, 45.74], [1.0, 5.31, 45.74], [0.97, 2.48, 45.77], [3.83, 5.29, 45.76], [5.81, 3.89, 45.36], [0.7, 0.48, 44.48], [4.1, 0.48, 44.48], [4.11, 3.89, 44.48], [0.7, 3.89, 44.48], [2.41, 3.89, 43.6], [2.4, 0.48, 43.21], [4.41, 5.32, 43.23], [0.4, 2.46, 43.22], [0.42, 5.29, 43.2], [4.38, 2.48, 43.2], [5.81, 0.48, 42.82], [2.4, 5.59, 41.94], [2.41, 2.18, 41.94], [5.81, 2.18, 41.94], [5.81, 5.59, 41.94], [5.81, 3.89, 41.07], [2.4, 3.89, 40.67], [0.4, 5.87, 40.66], [4.41, 1.91, 40.66], [4.38, 5.89, 40.69], [0.42, 1.88, 40.68], [2.41, 0.48, 40.28], [4.1, 3.89, 39.4], [0.7, 3.89, 39.4], [0.71, 0.48, 39.4], [4.11, 0.48, 39.4], [5.81, 0.48, 38.52], [5.81, 3.89, 38.13], [1.0, 1.91, 38.15], [3.81, 5.87, 38.15], [3.82, 1.88, 38.12], [0.98, 5.89, 38.12], [2.4, 3.89, 37.74], [5.84, 2.18, 36.87], [5.84, 5.61, 36.9], [2.38, 5.57, 36.87], [2.3, 2.21, 36.84], [2.42, 0.48, 36.15], [5.75, 0.48, 35.61], [3.77, 2.4, 35.42], [0.94, 5.37, 35.6], [0.96, 2.49, 35.62], [3.74, 5.31, 35.4], [5.74, 3.89, 35.28], [0.53, 0.4, 34.17], [3.91, 0.44, 34.49], [4.08, 3.78, 34.31], [0.55, 4.07, 34.26], [2.35, 3.93, 33.58], [2.38, 0.72, 33.04], [0.26, 2.48, 33.11], [0.16, 5.35, 33.12], [4.5, 3.21, 32.56], [5.35, 0.53, 32.84], [2.12, 2.5, 31.9], [5.76, 1.94, 31.88], [0.38, 1.61, 30.73]], "relaxed_positions_A": [[6.8, 3.42, 7.5], [5.54, 5.43, 7.4], [1.26, 1.41, 7.42], [3.41, 3.41, 8.84], [6.81, 0.01, 8.58], [5.5, 1.25, 9.91], [1.31, 5.57, 9.9], [3.4, 0.0, 10.71], [6.81, 3.41, 10.6], [2.09, 2.12, 11.49], [4.72, 4.7, 11.49], [0.0, 0.0, 12.72], [3.41, 3.41, 12.72], [2.11, 4.7, 13.97], [4.7, 2.11, 13.97], [0.0, 3.41, 14.72], [3.41, 0.0, 14.72], [5.52, 5.52, 15.47], [1.29, 1.29, 15.47], [3.41, 3.41, 16.72], [0.0, 0.0, 16.72], [5.52, 1.29, 17.97], [1.29, 5.52, 17.97], [3.41, 0.0, 18.72], [0.0, 3.41, 18.72], [2.11, 2.11, 19.47], [4.7, 4.7, 19.47], [0.0, 0.0, 20.72], [3.41, 3.41, 20.72], [2.11, 4.7, 21.97], [4.7, 2.11, 21.97], [0.0, 3.41, 22.72], [3.41, 0.0, 22.72], [5.52, 5.52, 23.47], [1.29, 1.29, 23.47], [3.41, 3.41, 24.72], [0.0, 0.0, 24.72], [5.46, 1.24, 25.98], [1.26, 5.49, 25.97], [3.42, 6.67, 26.68], [6.71, 3.42, 26.73], [2.05, 2.11, 27.27], [4.69, 4.6, 27.75], [0.02, 0.11, 28.77], [3.26, 3.24, 28.74], [1.79, 4.42, 29.94], [4.0, 1.52, 29.99], [2.45, 5.97, 31.57], [4.67, 5.79, 53.03], [2.97, 5.91, 51.69], [6.02, 5.56, 51.89], [6.47, 3.92, 51.28], [2.82, 4.03, 50.79], [0.8, 6.47, 51.48], [5.79, 1.47, 50.35], [4.87, 5.72, 50.47], [2.89, 0.73, 50.35], [4.72, 3.46, 49.99], [1.14, 3.92, 49.51], [0.64, 0.58, 49.63], [4.42, 0.5, 49.35], [6.14, 0.38, 48.24], [6.04, 3.91, 48.33], [1.27, 1.94, 48.59], [3.92, 6.03, 48.1], [4.02, 2.04, 48.28], [1.32, 5.91, 48.69], [2.33, 3.92, 47.59], [5.87, 2.23, 46.95], [5.74, 5.52, 46.9], [2.42, 5.67, 47.03], [2.49, 2.2, 46.99], [2.4, 0.5, 46.1], [5.81, 0.5, 45.71], [3.81, 2.48, 45.69], [1.0, 5.33, 45.69], [0.97, 2.5, 45.72], [3.83, 5.31, 45.72], [5.81, 3.91, 45.32], [0.69, 0.5, 44.44], [4.1, 0.5, 44.44], [4.11, 3.91, 44.43], [0.7, 3.91, 44.43], [2.4, 3.91, 43.56], [2.4, 0.5, 43.17], [4.4, 5.33, 43.18], [0.4, 2.48, 43.18], [0.41, 5.31, 43.16], [4.38, 2.5, 43.15], [5.81, 0.5, 42.78], [2.4, 5.61, 41.9], [2.41, 2.2, 41.89], [5.81, 2.2, 41.9], [5.8, 5.61, 41.89], [5.81, 3.91, 41.02], [2.4, 3.9, 40.63], [0.4, 5.89, 40.61], [4.41, 1.92, 40.61], [4.38, 5.91, 40.64], [0.42, 1.9, 40.64], [2.4, 0.5, 40.24], [4.1, 3.91, 39.36], [0.7, 3.91, 39.36], [0.71, 0.5, 39.35], [4.11, 0.5, 39.35], [5.81, 0.5, 38.48], [5.81, 3.9, 38.09], [1.0, 1.93, 38.1], [3.81, 5.89, 38.1], [3.82, 1.9, 38.08], [0.98, 5.91, 38.07], [2.4, 3.91, 37.7], [5.84, 2.2, 36.83], [5.86, 5.63, 36.86], [2.39, 5.59, 36.82], [2.3, 2.24, 36.79], [2.43, 0.5, 36.12], [5.74, 0.49, 35.59], [3.79, 2.42, 35.4], [0.93, 5.41, 35.57], [0.93, 2.47, 35.59], [3.74, 5.34, 35.35], [5.73, 3.92, 35.28], [0.5, 0.42, 34.15], [3.91, 0.47, 34.49], [4.09, 3.81, 34.27], [0.55, 4.09, 34.23], [2.35, 3.9, 33.57], [2.38, 0.73, 33.06], [0.26, 2.49, 33.1], [0.16, 5.37, 33.1], [4.51, 3.22, 32.54], [5.36, 0.54, 32.86], [2.1, 2.49, 31.91], [5.75, 1.94, 31.87], [0.39, 1.6, 30.76]], "largest_force_eV_per_A": 0.01}, "notes_on_the_results": {"warnings": ["Ag₂BaGeS₄'s bare levels, and so the dipole, are those of its partly filled plane, and may be far from a real surface's. So may the line-up, where the crystals hardly bond.", "In the slab of Lu₂Ti₂O₇, the elements' potentials have shifted from the bulk's by amounts that differ by 0.32 eV, and their mean places its edges.", "Lu₂Ti₂O₇'s bare levels, and so the dipole, are those of its partly filled plane, and may be far from a real surface's. So may the line-up, where the crystals hardly bond.", "The joined cell has rearranged, moving an atom of Ag in Ag₂BaGeS₄ by 1.5 Å, and another search could end elsewhere.", "Alone, the slab of Lu₂Ti₂O₇ has rearranged, moving an atom of O by 1.5 Å. Its bare levels are that slab's, and the work is measured against it."]}, "run_times": ["structure search with the learned potential PET-MAD and D3 (136 atoms): 679 s on 16 vCPUs (AMD EPYC).", "r²SCAN+rVV10 potentials and edges of a bulk crystal in our DFT code (8 atoms): 5 s on 16 vCPUs (AMD EPYC).", "HSE06 band edges of a bulk crystal in our DFT code (8 atoms): 12 s on 16 vCPUs (AMD EPYC).", "r²SCAN+rVV10 potentials and edges of a bulk crystal in our DFT code (22 atoms): 30 s on 16 vCPUs (AMD EPYC).", "HSE06 band edges of a bulk crystal in our DFT code (22 atoms): 35 s on 60 vCPUs (AMD EPYC).", "r²SCAN+rVV10 relaxation of a slab in our DFT code, 5 runs (88 to 136 atoms): 678 to 10,519 s each on 16 vCPUs (AMD EPYC).", "r²SCAN+rVV10 single point of a slab in our DFT code, 4 runs (88 to 136 atoms): 135 to 3,693 s each on 16 vCPUs (AMD EPYC).", "r²SCAN+rVV10 relaxation of a slab in our DFT code (48 atoms): 53 s on 16 vCPUs (AMD EPYC).", "r²SCAN+rVV10 single point of a slab in our DFT code (48 atoms): 32 s on 16 vCPUs (AMD EPYC)."]}